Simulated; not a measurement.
{"property": "how strain changes a point defect's energies", "host": "zinc-blende GaP", "formula": "GaP", "defect": "Cu on a site of Ga", "symbol": "Cu_Ga", "method": "Plane-wave PAW DFT, in a supercell of 256 sites with one k-point away from Γ, Gaussian smearing of 0.01 eV and no symmetry, at 0 K and without vibrations, dispersion or spin–orbit coupling. Each charge starts from its own lowest site, structure and spin, which a search of many sites, rebonded shapes and random moves had found in r²SCAN and HSE06, without strain. HSE06 relaxed the atoms to 0.005 eV/Å without strain, and to 0.01 at each strain of the series. DD-r²SCAN and r²SCAN each moved the atoms again, without strain. Each method has its own lattice and elastic constants, and its cutoff's middle is 390 eV in HSE06, 450 eV in DD-r²SCAN and 450 eV in r²SCAN. DD-r²SCAN is a dielectric-dependent global hybrid on r²SCAN, whose 10.7% of exact exchange is the inverse of r²SCAN's optical permittivity. G₀W₀ gives only the slope of the host's gap, on r²SCAN's orbitals and lattice and among 6×6×6 k-points. Each relaxed cell was searched for lower electronic states, with an open shell's net spin held. A strained one starts from the unstrained structure and magnetic order, so another form may come lower under strain. Dipoles come from the stress less the perfect supercell's, averaged over the defect's own symmetry. Charged formation energies have Kumagai and Oba's correction, with r²SCAN's static permittivity and its slope in the strain. Their dipoles take the band edge's own slope, in place of the program's estimated offset.", "known_error": "Against measurements, and as a share of their mean size, HSE06 missed the volumes of 12 dopants in Si, Ge, GaAs and diamond by 20% on average, the pressure shifts of 16 levels in Si, Ge, GaAs and InP by 19%, and the traceless dipoles of 6 defects in Si and diamond by 26%, with every clear sign right. Most of those levels' shifts are largely the band's own. No other host was checked, and so no oxide or nitride.", "definitions": "Strain and stress are positive in tension. The conventional cell's a lies along x and its b in the plane of x and y, and tensors are listed as xx, yy, zz, yz, xz and xy. The elastic dipole is minus the formation energy's slope in the strain, with the atoms' chemical potentials fixed. The relaxation volume is that energy's slope in the pressure, where 1 Å³ is 6.24 meV/GPa. It's the crystal's change of volume at a fixed number of sites. An atom's listed neighbours are only its nearest, and may leave out bonds that are over about a tenth longer. A charged defect's values depend on where its electrons go, and have the Fermi level tied to the valence band's top unless they name the conduction band. Where a strain splits either edge, dipoles and slopes take its mean, while the series takes the highest valence state and the lowest conduction one. Under biaxial strain the crystal is a film on the named plane with a free face, and under uniaxial stress a bar along the named direction with free sides, both by linear elasticity. Slopes are for the printed orientation under each equivalent plane or direction. The series takes at each sign the one that lowers the energy most, as if the defect could turn. Each charge is oriented and turned by itself, so the difference of two charges' printed slopes needn't be a level's.", "notes": ["At a biaxial strain of -1% in HSE06, the charge 0 may have changed its form, as its energy is 18 meV lower than the stresses account for."], "host_crystal": {"space_group": "F-43m", "a_b_c_Å": {"HSE06": [5.465, 5.465, 5.465], "DD-r²SCAN": [5.444, 5.444, 5.444], "r²SCAN": [5.452, 5.452, 5.452]}, "volume_per_atom_Å3": {"HSE06": 20.4, "DD-r²SCAN": 20.17, "r²SCAN": 20.26}, "bulk_modulus_GPa": {"HSE06": 88, "DD-r²SCAN": 91, "r²SCAN": 88}, "elastic_constants_in_HSE06_GPa": {"C11": 142, "C12": 61, "C44": 72}, "band_gap_eV": {"HSE06": 2.27, "DD-r²SCAN": 2.35, "r²SCAN": 1.85}, "gap_under_pressure_meV_per_GPa": {"HSE06": -20.1, "DD-r²SCAN": -17.8, "r²SCAN": -19.1, "G₀W₀": -13.3}, "dipole_to_add_per_unit_charge_for_the_conduction_band_in_HSE06_eV": [-1.8, -1.8, -1.8, 0.0, 0.0, 0.0]}, "states": [{"charge": 0, "net_spin_μB": 2, "structure_in_HSE06": {"point_group_within_0.04_Å": "mm2", "in_words": "One Cu has 4 P at 2.28 to 2.35 Å, and lies on a site of Ga, which in the perfect crystal has 4 neighbours at a mean 2.37 Å. The largest moments, in μB, are 0.40 on Cu, 0.26 on P, 0.26 on P and 0.12 on P.", "nearest_atoms_Å": ["Cu 0.00 0.00 0.00", "P -1.37 -1.37 -1.20", "P 1.37 1.37 -1.20", "P 1.32 -1.33 1.41", "P -1.33 1.32 1.41"]}, "Bader_charges_and_volumes_in_HSE06": "Cu +0.33 e and 14.8 Å³; the perfect host's Ga +0.97 e and 14.6 Å³; the perfect host's P -0.97 e and 26.2 Å³", "elastic_dipole_eV": {"HSE06": [-1.6, -1.6, -4.2, 0.0, 0.0, 3.4], "DD-r²SCAN": [-1.9, -1.9, -4.6, 0.0, 0.0, 3.4], "r²SCAN": [-2.2, -2.2, -4.7, 0.0, 0.0, 3.3]}, "relaxation_volume_Å3": {"HSE06": -4.5, "DD-r²SCAN": -4.9, "r²SCAN": -5.5}, "slopes_of_the_formation_energy": {"meV_per_%_of_biaxial_strain": {"(0 0 1)": {"HSE06": -5, "DD-r²SCAN": -1, "r²SCAN": 4}, "(0 1 0), (1 0 0)": {"HSE06": 44, "DD-r²SCAN": 48, "r²SCAN": 50}}, "meV_per_%_of_strain_under_uniaxial_stress": {"[1 1 0]": {"HSE06": -37, "DD-r²SCAN": -35, "r²SCAN": -32}, "[1 -1 0]": {"HSE06": 32, "DD-r²SCAN": 34, "r²SCAN": 36}, "[1 0 -1], [0 1 1], [0 1 -1], [1 0 1]": {"HSE06": 22, "DD-r²SCAN": 24, "r²SCAN": 24}}}}, {"charge": -1, "net_spin_μB": 1, "structure_in_HSE06": {"point_group_within_0.04_Å": "-42m", "in_words": "One Cu has 4 P at 2.31 Å, and lies on a site of Ga, which in the perfect crystal has 4 neighbours at a mean 2.37 Å. The largest moments, in μB, are 0.33 on Cu.", "nearest_atoms_Å": ["Cu 0.00 0.00 0.00", "P -1.27 -1.36 -1.36", "P -1.27 1.36 1.36", "P 1.27 1.36 -1.36", "P 1.27 -1.36 1.36"]}, "Bader_charges_and_volumes_in_HSE06": "Cu +0.35 e and 14.6 Å³", "elastic_dipole_eV": {"HSE06": [-6.1, -0.9, -0.9, 0.0, 0.0, 0.0], "DD-r²SCAN": [-6.4, -1.2, -1.2, 0.0, 0.0, 0.0], "r²SCAN": [-6.5, -1.5, -1.5, 0.0, 0.0, 0.0]}, "relaxation_volume_Å3": {"HSE06": -4.8, "DD-r²SCAN": -5.2, "r²SCAN": -5.8}, "relaxation_volume_with_the_Fermi_level_at_the_conduction_band_Å3": {"HSE06": -1.6, "DD-r²SCAN": -2.3, "r²SCAN": -2.8}, "slopes_of_the_formation_energy": {"meV_per_%_of_biaxial_strain": {"(0 0 1), (0 1 0)": {"HSE06": 62, "DD-r²SCAN": 66, "r²SCAN": 67}, "(1 0 0)": {"HSE06": -34, "DD-r²SCAN": -31, "r²SCAN": -24}}, "meV_per_%_of_strain_under_uniaxial_stress": {"[1 1 0], [1 -1 0], [1 0 -1], [1 0 1]": {"HSE06": 30, "DD-r²SCAN": 32, "r²SCAN": 33}, "[0 1 1], [0 1 -1]": {"HSE06": -17, "DD-r²SCAN": -15, "r²SCAN": -12}}}}, {"charge": -2, "net_spin_μB": 0, "structure_in_HSE06": {"point_group_within_0.04_Å": "-43m", "in_words": "One Cu has 4 P at 2.29 Å, and lies on a site of Ga, which in the perfect crystal has 4 neighbours at a mean 2.37 Å.", "nearest_atoms_Å": ["Cu 0.00 0.00 0.00", "P -1.32 -1.32 -1.32", "P -1.32 1.32 1.32", "P 1.32 1.32 -1.32", "P 1.32 -1.32 1.32"]}, "Bader_charges_and_volumes_in_HSE06": "Cu +0.24 e and 14.7 Å³", "elastic_dipole_eV": {"HSE06": [-2.5, -2.5, -2.5, 0.0, 0.0, 0.0], "DD-r²SCAN": [-2.8, -2.8, -2.8, 0.0, 0.0, 0.0], "r²SCAN": [-3.1, -3.1, -3.1, 0.0, 0.0, 0.0]}, "relaxation_volume_Å3": {"HSE06": -4.6, "DD-r²SCAN": -5.0, "r²SCAN": -5.7}, "relaxation_volume_with_the_Fermi_level_at_the_conduction_band_Å3": {"HSE06": 1.8, "DD-r²SCAN": 0.7, "r²SCAN": 0.4}, "slopes_of_the_formation_energy": {"meV_per_%_of_biaxial_strain": {"(0 0 1), (0 1 0), (1 0 0)": {"HSE06": 29, "DD-r²SCAN": 33, "r²SCAN": 36}}, "meV_per_%_of_strain_under_uniaxial_stress": {"[1 1 0], [1 -1 0], [1 0 -1], [0 1 1], [0 1 -1], [1 0 1]": {"HSE06": 14, "DD-r²SCAN": 16, "r²SCAN": 18}}}}], "levels": [{"transition": "(0/-1)", "above_the_valence_band_eV": {"HSE06": 0.28, "DD-r²SCAN": 0.37, "r²SCAN": 0.22}, "growth_of_its_distance_from_the_valence_band_meV_per_GPa": {"HSE06": -2, "DD-r²SCAN": -1, "r²SCAN": -2}, "growth_of_its_distance_from_the_conduction_band_meV_per_GPa": {"HSE06": -18, "DD-r²SCAN": -16, "r²SCAN": -17}}, {"transition": "(-1/-2)", "above_the_valence_band_eV": {"HSE06": 0.81, "DD-r²SCAN": 0.87, "r²SCAN": 0.64}, "growth_of_its_distance_from_the_valence_band_meV_per_GPa": {"HSE06": 1, "DD-r²SCAN": 1, "r²SCAN": 1}, "growth_of_its_distance_from_the_conduction_band_meV_per_GPa": {"HSE06": -21, "DD-r²SCAN": -19, "r²SCAN": -20}}], "agreement_of_the_methods": "Each of the defect's volumes and slopes has 3 methods. Of the 17 that aren't close to zero, they agree on every sign, and their range is a median 18% of the largest size.", "series_in_HSE06": {"hydrostatic_pressure": {"volume_change_%": [-1.5, 0.0, 1.5], "pressure_GPa": [1.36, 0.0, -1.27], "band_gap_eV": [2.246, 2.271, 2.295], "charge_0": {"change_in_formation_energy_meV": [-39, 0, 35], "mean_distance_from_Cu_to_its_4_nearest_P_Å": [2.298, 2.313, 2.328]}, "charge_-1": {"change_in_formation_energy_meV": [-40, 0, 37], "mean_distance_from_Cu_to_its_4_nearest_P_Å": [2.292, 2.306, 2.321]}, "charge_-2": {"change_in_formation_energy_meV": [-39, 0, 34], "mean_distance_from_Cu_to_its_4_nearest_P_Å": [2.275, 2.289, 2.303]}, "(0/-1)_above_the_valence_band_eV": [0.28, 0.282, 0.284], "(-1/-2)_above_the_valence_band_eV": [0.808, 0.806, 0.804]}, "biaxial_strain_on_(0 0 1)_unless_another_is_named": {"strain_%": [-2.0, -1.0, 0.0, 1.0, 2.0], "stress_GPa": [-3.21, -1.55, 0.0, 1.46, 2.82], "volume_change_per_unit_strain": 1.14, "band_gap_eV": [2.046, 2.16, 2.271, 2.114, 1.959], "rise_of_the_valence_top_beyond_its_mean_slope_meV": [81, 38, 0, 71, 139], "what_spin–orbit_coupling_would_add_to_that_rise_meV": [0, 0, 0, -18, -24], "charge_0": {"plane": ["(0 1 0)", "(0 1 0)", null, "(0 0 1)", "(0 0 1)"], "change_in_formation_energy_meV": [-215, -96, 0, -8, -22], "mean_distance_from_Cu_to_its_4_nearest_P_Å": [2.287, 2.299, 2.313, 2.325, 2.336]}, "charge_-1": {"plane": ["(0 0 1)", "(0 0 1)", null, "(1 0 0)", "(1 0 0)"], "change_in_formation_energy_meV": [-221, -104, 0, -106, -208], "mean_distance_from_Cu_to_its_4_nearest_P_Å": [2.284, 2.295, 2.306, 2.317, 2.327]}, "charge_-2": {"change_in_formation_energy_meV": [-229, -108, 0, -116, -230], "mean_distance_from_Cu_to_its_4_nearest_P_Å": [2.269, 2.279, 2.289, 2.3, 2.311]}, "(0/-1)_above_the_valence_band_eV": [0.277, 0.274, 0.282, 0.184, 0.096], "(-1/-2)_above_the_valence_band_eV": [0.798, 0.803, 0.806, 0.796, 0.784]}, "uniaxial_stress_along_[1 1 0]_unless_another_is_named": {"strain_%": [-1.0, 0.0, 1.0], "stress_GPa": [-1.5, 0.0, 1.44], "volume_change_per_unit_strain": 0.56, "band_gap_eV": [2.175, 2.271, 2.183], "rise_of_the_valence_top_beyond_its_mean_slope_meV": [60, 0, 34], "what_spin–orbit_coupling_would_add_to_that_rise_meV": [-17, 0, -6], "charge_0": {"direction": ["[1 -1 0]", null, "[1 1 0]"], "change_in_formation_energy_meV": [-35, 0, -36], "mean_distance_from_Cu_to_its_4_nearest_P_Å": [2.307, 2.313, 2.319]}, "charge_-1": {"direction": ["[1 1 0]", null, "[0 1 1]"], "change_in_formation_energy_meV": [-118, 0, -51], "mean_distance_from_Cu_to_its_4_nearest_P_Å": [2.3, 2.306, 2.311]}, "charge_-2": {"change_in_formation_energy_meV": [-135, 0, -55], "mean_distance_from_Cu_to_its_4_nearest_P_Å": [2.284, 2.289, 2.294]}, "(0/-1)_above_the_valence_band_eV": [0.199, 0.282, 0.267], "(-1/-2)_above_the_valence_band_eV": [0.789, 0.806, 0.802]}}, "run_times": ["HSE06 relaxation and search for lower states of the perfect supercell, in the DFT code (256 atoms): 56 s on one H200.", "HSE06 relaxation and search for lower states, in the DFT code, 4 runs (256 atoms): 63 to 194 s each on one H200.", "HSE06 relaxations and searches for lower states under strain of the perfect supercell, in the DFT code, 6 runs (256 atoms): 94 to 179 s each on one H200.", "HSE06 relaxations and searches for lower states under strain of the perfect supercell, in the DFT code (256 atoms): 179 s on one H100.", "HSE06 relaxations and searches for lower states under strain, in the DFT code, 3 runs (256 atoms): 505 to 577 s each on one H200.", "DD-r²SCAN relaxation and search for lower states of the perfect supercell, in the DFT code (256 atoms): 72 s on one H100.", "DD-r²SCAN relaxation and search for lower states, in the DFT code, 3 runs (256 atoms): 98 to 119 s each on one H200.", "r²SCAN relaxation and search for lower states of the perfect supercell, in the DFT code (256 atoms): 176 s on 32 vCPUs (AMD EPYC).", "r²SCAN relaxation and search for lower states, in the DFT code, 3 runs (256 atoms): 321 to 393 s each on 32 vCPUs (AMD EPYC)."]}